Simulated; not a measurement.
{"material": "Fd-3m YNi₂(111) on P312 SrGeTeO₆(0001)", "family": "metals on semiconductors and insulators", "design": {"substrate": "SrGeTeO6", "film": "YNi2", "fit": 1}, "method": "One abrupt interface between two stoichiometric slabs in vacuum, at 0 K, with the film strained to the substrate. Indices are on the axes of each space group's standard setting. Each crystal was relaxed beforehand in r²SCAN+rVV10 in VASP. The learned potential PET-MAD ranked its faces and endings, and with D3 chose the arrangement, and but for magnetic metals and some other magnets set the film's thinning and inner displacements and each slab's far face, which DFT holds as they are. r²SCAN+rVV10 in our DFT code (PAW, 480 eV, dipole correction) relaxed up to 6 Å on each side of the interface, and the same atoms of each slab alone, for up to three pairs of endings. The values are those of the pair with the highest work of separation less the cost of its two cuts, which is the potential's less what the bare slabs gain in DFT. Band edges are those of the unstrained bulk crystals in HSE06, plus any spin–orbit shift from r²SCAN in VASP, lined up by the atoms' potentials in each slab's middle, and followed to the interface along any field there.", "check_against_measurements": {"summary": "The barriers were compared with published measurements on 249 pairs, whatever face was measured and with a pair's two barriers related by its measured gap, and were 0.45 eV off for electrons and 0.53 for holes (root mean square), with the largest misses on wide gaps. Their differences between two substrates under one metal beat predicting none, though for electrons only narrowly without the gaps of over 5 eV, but those between two metals on one substrate didn't: they were 0.44 eV off against 0.38, though 70% of those measured at 0.2 eV or more had the right sign. The works were compared with those of 62 pairs, mostly from liquid drops on ceramics or glass and then raised by 28% (the median by which the solid metals' calculated surface energies exceed their liquids' measured surface tensions), and were 0.76 J/m² too high on average, most of all on nitrides, SiC and diamond, and their differences were worse than predicting none (1.04 against 0.54 J/m²). The dipole is unchecked. Where two metals' barriers were calculated to differ by 0.65 eV or more, the measured difference was typically a third of that, so a ranking of metals is the calculation's, and may not hold in real contacts. The 25 electron barriers that were calculated at 0.6 eV or less, with 1.5 eV or more for holes, were 0.5 eV too low on average. About a fifth of the library was added after this comparison: most of its magnets, ordered alloys and semimetals, every crystal of over 24 atoms, and those with Pr, Nd or a noble gas. Eleven electron barriers with those metals, seven of them Cr's, were then 0.77 eV off, or 0.43 without Cr on BN, which was 2.2 eV too low. Three more were stopped unfinished.", "properties": {"electron barrier": {"bar": "missed, with an error in a change of substrate of 0.63 eV, against a bar of 0.40 and 1.31 for predicting no change", "least_change_taken_as_resolved": "0.65 eV"}, "hole barrier": {"bar": "missed, with an error in a change of substrate of 0.80 eV, against a bar of 0.40 and 1.71 for predicting no change", "least_change_taken_as_resolved": "0.8 eV"}}, "failed": {"a barrier's change between two metals on one substrate": "an error of 0.44 eV, against a bar of 0.40 and 0.38 for predicting no change", "work of separation": "an error in a change of 1.04 J/m², against a bar of 0.45 and 0.54 for predicting no change"}}, "known_limit": "Against measurements of liquid metals on crystals with a gap, this method's works of separation did worse than predicting no change. They are those of ideal, clean faces, and can be many times the measured ones, above all on diamond, SiC and nitrides.", "warnings": ["Nothing tests how far the two crystals would react in time, or whether this interface could be grown. Other faces, endings or oxygen contents can give very different values."], "caution": "Some of these results are doubtful; see the notes after them.", "substrate": {"formula": "SrGeTeO6", "space_group": "P312", "lattice_lengths_A": [5.067, 5.067, 5.397], "face": "(0001)", "cells_in_the_ending": 2, "outer_planes_before_relaxing": "Sr, O₆ at 1.6 Å, Ge₂Te₂ at 2.7 Å", "on_the_relaxed_bare_face": "each element's outermost atom lies at a depth of 0.0 Å for Sr, 1.1 Å for O, 2.2 Å for Te and 2.2 Å for Ge", "hse06_gap_eV": 5.25, "r2scan_rvv10_gap_without_spin_orbit_coupling_eV": 4.07, "spin_orbit_coupling_included": true, "bare_ionisation_energy_eV": 5.62, "bare_electron_affinity_eV": 0.37}, "film": {"formula": "YNi2", "space_group": "Fd-3m", "lattice_lengths_A": [7.101, 7.101, 7.101], "face": "(111)", "cells_in_the_ending": 1, "outer_planes_before_relaxing": "Y, Ni at 0.5 Å, Y at 1.0 Å, Ni₃ at 2.6 Å", "on_the_relaxed_bare_face": "each element's outermost atom lies at a depth of 0.0 Å for Y and 0.8 Å for Ni", "note": "The lattice lengths are the unstrained crystal's, and the bare levels the strained film's.", "bare_work_function_eV": 3.33}, "fit": "2 cells of YNi₂(111) on 2 of SrGeTeO₆(0001), with [10-1] along [2-1-10], in 44.5 Å² and 108 atoms; the film is strained by +0.9% and +0.9% in the plane and −0.6% along its normal", "values": {"electron_barrier_eV": -0.02, "hole_barrier_eV": 5.27, "work_of_separation_J_per_m2": 3.9, "shortest_distance_across_A": 1.96, "interface_dipole_eV": 2.97}, "standard_errors": {"electron_barrier_eV": 0.2, "hole_barrier_eV": 0.2, "interface_dipole_eV": 0.2}, "definitions": {"electron_barrier_eV": "The substrate's conduction edge less the Fermi level.", "hole_barrier_eV": "The Fermi level less the substrate's valence edge.", "work_of_separation_J_per_m2": "The energy to part the interface into two relaxed slabs, with the film still strained.", "shortest_distance_across_A": "The shortest distance between an atom of the substrate and one of the film.", "interface_dipole_eV": "How far joining raises the film's levels against the substrate's, from where a common vacuum level puts them.", "standard_errors": "Rough allowances for tied endings, a field in a slab, charge in r²SCAN's bands or a semimetal's gap on the k-mesh. They aren't statistical, and leave out the method's own error."}, "search": ["the learned potential PET-MAD, with D3's dispersion, relaxed 48 placings of 3 pairs of endings, and has a work of separation of 2.36 J/m² for this one", "SrGeTeO₆(0001) is made neutral by a partly filled outer plane, and ends, before relaxing and in 2 cells of its face, in Sr, O₆ at 1.6 Å, Ge₂Te₂ at 2.7 Å", "YNi₂ ends, before relaxing and in one cell of its face, in Y, Ni at 0.5 Å, Y at 1.0 Å, Ni₃ at 2.6 Å"], "other_endings": ["in the same DFT with YNi₂ ending in Ni, Y at 0.5 Å, Ni₃ at 2.0 Å, which ranks 0.79 J/m² behind: electron barrier 0.69 eV, hole barrier 4.56 eV, dipole +2.63 eV and work of separation 3.14 J/m², with a bare work function of 3.69 eV for YNi₂ and Ni–O nearest across (its joined cell's furthest atom, of O, moved 2.03 Å; less sure, for a rearranged joined cell and the start of a reaction or of mixing)", "in the same DFT with YNi₂ ending in Y, Ni₃ at 1.5 Å, which ranks 1.25 J/m² behind: electron barrier 0.71 eV, hole barrier 4.54 eV, dipole +1.63 eV and work of separation 2.65 J/m², with a bare work function of 2.71 eV for YNi₂ and Y–O nearest across (its joined cell's furthest atom, of Y, moved 2.20 Å; less sure, for a rearranged joined cell and the start of a reaction or of mixing)"], "bonding": "shortest distance across 1.96 Å (Ni–O, the film's atom first); contacts within 1.17 times their covalent radii and 0.7 Å of both atoms' shortest: Ni–O 2.2 per nm² at 1.96 Å, Y–O 24.7 per nm² at 2.26–2.60 Å, Ni–Sr 2.2 per nm² at 3.20 Å, Y–Sr 2.2 per nm² at 3.58 Å", "structure": {"cell_A": [[-2.534, 4.388, 0.0], [-7.601, -4.388, 0.0], [0.0, 0.0, 46.08]], "symbols": "Sr O O O O O O Ge Te Ge Te O O O O O O Sr Sr O O O O O O Ge Te Ge Te O O O O O O Sr Sr O O O O O O Ge Te Ge Te O O O O O O Sr Sr O O O O O O Ge Te Ge Te O O O O O O Sr Ni Ni Ni Y Ni Y Ni Ni Ni Y Ni Y Ni Ni Ni Y Ni Y Ni Ni Ni Y Ni Y Ni Ni Ni Y Ni Y Ni Ni Ni Y Ni Y", "substrate_atoms": 72, "positions_from_the_learned_potential_A": [[-10.08, -0.02, 6.59], [-4.07, -1.63, 7.8], [-1.89, -0.03, 7.82], [-4.06, 1.72, 7.76], [-9.12, -1.75, 7.74], [-7.13, -0.03, 7.71], [-6.67, -2.68, 7.79], [-5.08, 2.89, 8.84], [-2.56, 1.44, 8.9], [-7.58, -1.42, 8.88], [-7.56, 1.48, 8.83], [-3.51, 2.74, 9.96], [-3.13, -0.05, 9.96], [-5.98, 1.63, 9.94], [-6.03, -1.64, 9.92], [-8.23, 0.01, 9.93], [-8.54, -2.69, 9.94], [-7.6, -4.38, 11.58], [-5.07, -0.01, 11.58], [-4.09, -1.66, 13.2], [-1.93, -0.01, 13.2], [-4.11, 1.68, 13.2], [-9.16, -1.66, 13.2], [-7.0, -0.01, 13.2], [-6.65, -2.71, 13.2], [-5.07, 2.93, 14.28], [-2.53, 1.46, 14.28], [-7.6, -1.46, 14.28], [-5.07, -2.93, 14.28], [-3.51, 2.72, 15.35], [-3.14, -0.01, 15.35], [-6.02, 1.68, 15.35], [-6.04, -1.66, 15.35], [-8.21, -0.01, 15.35], [-8.55, -2.71, 15.35], [0.0, 0.0, 16.97], [-5.07, 0.0, 16.97], [-4.09, -1.66, 18.6], [-1.93, -0.01, 18.6], [-4.11, 1.68, 18.6], [-9.16, -1.66, 18.6], [-7.0, -0.01, 18.6], [-6.65, -2.71, 18.6], [-5.07, 2.93, 19.67], [-2.53, 1.46, 19.67], [-7.6, -1.46, 19.67], [-5.07, -2.93, 19.67], [-3.51, 2.72, 20.75], [-3.14, -0.01, 20.75], [-6.02, 1.68, 20.75], [-6.04, -1.66, 20.75], [-8.21, -0.01, 20.75], [-8.55, -2.71, 20.75], [-7.57, -4.24, 22.31], [-5.02, -0.1, 22.33], [-4.31, -1.45, 24.62], [-2.41, 0.09, 23.43], [-4.43, 1.73, 23.92], [-8.65, -1.87, 23.45], [-6.87, -0.0, 24.45], [-6.41, -2.91, 24.38], [-2.55, -1.2, 24.84], [-2.53, 1.75, 24.46], [-7.45, -1.58, 24.92], [-7.63, 1.41, 25.82], [-3.06, 3.58, 24.88], [-2.83, 0.44, 25.88], [-4.76, 2.59, 26.55], [-6.43, -1.6, 26.59], [-8.73, 0.08, 26.87], [-8.69, -2.4, 25.91], [-4.89, 0.26, 26.86], [-3.01, 3.22, 39.49], [-1.73, 1.01, 39.49], [-4.28, 1.01, 39.49], [-3.01, -1.18, 38.45], [-3.01, 1.74, 37.57], [-0.48, 0.28, 37.13], [-3.01, 0.27, 35.6], [-4.29, 2.48, 35.6], [-1.73, 2.49, 35.6], [-0.46, 0.29, 34.04], [-2.99, -1.18, 33.63], [-2.96, 1.77, 33.08], [-5.47, 1.75, 31.66], [-4.21, -0.43, 31.66], [-1.74, -0.45, 31.57], [-3.16, 1.68, 29.92], [-5.62, 0.14, 29.77], [-0.84, -0.06, 27.03], [-5.54, -1.17, 39.49], [-6.8, 1.01, 39.49], [-6.82, -3.38, 39.49], [-8.08, -1.18, 38.45], [-5.54, -2.64, 37.57], [-5.54, 0.28, 37.13], [-8.08, 0.27, 35.6], [-6.82, -1.9, 35.6], [-4.26, -1.9, 35.6], [-5.56, 0.27, 34.07], [-8.09, -1.18, 33.6], [-5.56, -2.65, 32.95], [-8.1, -2.6, 31.52], [-9.32, -0.47, 31.48], [-6.87, -0.48, 31.59], [-4.83, -2.35, 29.75], [-0.45, 0.36, 29.68], [-7.92, -1.19, 28.53]], "relaxed_positions_A": [[-10.08, -0.02, 6.59], [-4.07, -1.63, 7.8], [-1.89, -0.03, 7.82], [-4.06, 1.72, 7.76], [-9.12, -1.75, 7.74], [-7.13, -0.03, 7.71], [-6.67, -2.68, 7.79], [-5.08, 2.89, 8.84], [-2.56, 1.44, 8.9], [-7.58, -1.42, 8.88], [-7.56, 1.48, 8.83], [-3.51, 2.74, 9.96], [-3.13, -0.05, 9.96], [-5.98, 1.63, 9.94], [-6.03, -1.64, 9.92], [-8.23, 0.01, 9.93], [-8.54, -2.69, 9.94], [-7.6, -4.38, 11.58], [-5.07, -0.01, 11.58], [-4.09, -1.66, 13.2], [-1.93, -0.01, 13.2], [-4.11, 1.68, 13.2], [-9.16, -1.66, 13.2], [-7.0, -0.01, 13.2], [-6.65, -2.71, 13.2], [-5.07, 2.93, 14.28], [-2.53, 1.46, 14.28], [-7.6, -1.46, 14.28], [-5.07, -2.93, 14.28], [-3.51, 2.72, 15.35], [-3.14, -0.01, 15.35], [-6.02, 1.68, 15.35], [-6.04, -1.66, 15.35], [-8.21, -0.01, 15.35], [-8.55, -2.71, 15.35], [0.0, 0.0, 16.97], [-5.07, 0.0, 16.97], [-4.09, -1.66, 18.6], [-1.93, -0.01, 18.6], [-4.11, 1.68, 18.6], [-9.16, -1.66, 18.6], [-7.0, -0.01, 18.6], [-6.65, -2.71, 18.6], [-5.07, 2.93, 19.67], [-2.53, 1.46, 19.67], [-7.6, -1.46, 19.67], [-5.07, -2.93, 19.67], [-3.51, 2.72, 20.75], [-3.14, -0.01, 20.75], [-6.02, 1.68, 20.75], [-6.04, -1.66, 20.75], [-8.21, -0.01, 20.75], [-8.55, -2.71, 20.75], [-7.54, -4.33, 22.33], [-5.22, -0.16, 22.52], [-4.28, -1.44, 25.04], [-2.66, -0.47, 23.27], [-4.62, 1.4, 24.39], [-8.32, -2.25, 23.57], [-6.94, -0.06, 24.41], [-6.62, -2.97, 25.44], [-2.38, -1.24, 24.88], [-2.71, 1.55, 23.72], [-7.62, -1.51, 25.01], [-7.36, 1.56, 26.26], [-2.96, 3.35, 24.64], [-2.21, 0.77, 25.41], [-4.69, 2.95, 26.67], [-5.48, -1.46, 27.47], [-8.98, 0.7, 28.38], [-8.48, -1.3, 26.53], [-4.2, 0.52, 26.88], [-2.92, 3.21, 39.48], [-1.64, 1.01, 39.48], [-4.19, 1.0, 39.48], [-2.92, -1.18, 38.45], [-2.92, 1.74, 37.56], [-0.38, 0.28, 37.12], [-2.92, 0.26, 35.6], [-4.2, 2.48, 35.6], [-1.63, 2.48, 35.6], [-0.34, 0.3, 34.05], [-2.9, -1.16, 33.62], [-2.9, 1.75, 33.12], [-5.4, 1.8, 31.67], [-4.13, -0.4, 31.64], [-1.64, -0.43, 31.55], [-2.99, 1.71, 30.03], [-5.47, 0.36, 29.81], [-0.33, -0.09, 26.79], [-5.45, -1.17, 39.48], [-6.71, 1.01, 39.48], [-6.72, -3.38, 39.48], [-7.98, -1.18, 38.45], [-5.45, -2.65, 37.56], [-5.45, 0.28, 37.12], [-7.98, 0.26, 35.6], [-6.73, -1.91, 35.6], [-4.17, -1.9, 35.6], [-5.49, 0.26, 34.06], [-7.97, -1.19, 33.59], [-5.47, -2.66, 32.86], [-8.02, -2.62, 31.52], [-9.23, -0.51, 31.57], [-6.76, -0.5, 31.54], [-4.87, -2.31, 29.58], [-0.25, 0.28, 29.67], [-7.75, -1.17, 28.7]], "largest_force_eV_per_A": 0.04}, "notes_on_the_results": {"warnings": ["SrGeTeO₆'s bare levels, and so the dipole, are those of its partly filled plane, and may be far from a real surface's. So may the line-up, where the crystals hardly bond.", "The Fermi level has reached r²SCAN's own conduction band, whose carriers hold it back, so the barriers are less sure. The edges are read just behind the relaxed atoms.", "A negative barrier's size isn't reliable, since the edges were corrected after the charge had settled, and the k-mesh misses the band's extremum. It means that there is little or no barrier, and that the other is about the gap.", "The joined cell has rearranged, moving an atom of O in SrGeTeO₆ by 2.5 Å and an atom of Y in YNi₂ by 3.6 Å, and another search could end elsewhere.", "The crystals have begun to react or mix, and the values include that. These atoms have lost at least half of their shortest bonds to their own crystal, and are bonded to the other: 1 Te of SrGeTeO₆ (from O to Y), 2 O of SrGeTeO₆ (from Te to Y), 1 O of SrGeTeO₆ (from Ge to Y), 1 O of SrGeTeO₆ (from Ge to Ni) and 1 Y of YNi₂ (from Ni to O)."]}, "run_times": ["structure search with the learned potential PET-MAD and D3 (108 atoms): 470 s on 16 vCPUs (AMD EPYC).", "r²SCAN+rVV10 potentials and edges of a bulk crystal in our DFT code (9 atoms): 5 s on 16 vCPUs (AMD EPYC).", "HSE06 band edges of a bulk crystal in our DFT code (9 atoms): 10 s on 16 vCPUs (AMD EPYC).", "r²SCAN+rVV10 relaxation of a slab in our DFT code, 2 runs (108 atoms): 1,512 to 3,887 s each on 16 vCPUs (Intel Xeon).", "r²SCAN+rVV10 single point of a slab in our DFT code, 7 runs (36 to 108 atoms): 48 to 687 s each on 16 vCPUs (Intel Xeon).", "r²SCAN+rVV10 relaxation of a slab in our DFT code, 5 runs (36 to 108 atoms): 76 to 1,635 s each on 16 vCPUs (Intel Xeon)."]}